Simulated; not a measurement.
{"property": "wetting of a surface by a metal: the energies of its first pseudomorphic layers", "metal": "Pt", "substrate": "W(100)", "series": ["Whole layers on W(100), by the metal", "Whole layers of Pt, by the substrate"], "slab": "The slab was cut from the bulk crystal, and its lowest 2 atoms are held. Its cell has 10 atoms.", "method": "Plane-wave PAW DFT, with a dipole correction, a 15×15 k-mesh and 0.15 eV of Gaussian smearing, from which the energies are extrapolated to none. r²SCAN+rVV10 (cutoff 570 eV) chose the structures. PBEsol (420 eV), rev-vdW-DF2 (420 eV) and RPBE (420 eV) relaxed those again wherever they give a value, with no wider search. Each of these has its own lattice constant. In the DFT code each final energy had a search for lower electronic states with collinear spins, which doesn't try every magnetic order. There is no spin–orbit, zero-point or thermal term, and no vibrations were calculated. The free atom is in each method's lowest state, which needn't be the real atom's.", "search": "Each layer has one atom in the face's smallest cell. It was relaxed from each deep hollow of the best stack so far. Each method then relaxed the best again from a shifted start with no symmetry, while the other places may be saddles. The buried layer began as the first, with its atom and the substrate's top one swapped. The face's smallest cell allows nothing with a longer period, such as a slightly denser or looser layer, a dislocation, a ripple, or an alloy or antiferromagnetic order within a layer, any of which could lie lower. The clean face is unreconstructed too, which favours wetting where the real one reconstructs.", "definitions": "A layer's energy is the best stack's with it less the best without it, for each atom, over the unstrained bulk metal. If the first is negative, a whole layer is lower than large islands on this bare surface, so the metal wets it in equilibrium. If it's positive, this pseudomorphic layer alone doesn't wet.", "known_errors": "This method missed our own mark against measurements. In r²SCAN+rVV10 the first layer's sign gave the observed growth in 29 of 35 pairs, and wrongly said 'wets' in 1 and 'does not wet' in 5, while guessing that metals alone are wetted gets 29. Most of the latter misses are cobalt's. Real growth needn't be in equilibrium, and no nitride or carbide was among those pairs. On twelve of their own faces, metals' layers, which should be zero, were within 0.04 eV of it (about 1% of their cohesive energies). The smallest cell can hold a layer that isn't stable. Growing a stack layer by layer can miss a lower one. ", "doubts": ["Some of these results are doubtful; see the notes after them."], "layers'_energies_over_the_bulk_metal_eV": {"layer 1": {"r²SCAN+rVV10": -1.39, "PBEsol": -1.3, "rev-vdW-DF2": -1.31, "RPBE": -1.4}, "layer 2": {"r²SCAN+rVV10": -0.17, "PBEsol": -0.11, "rev-vdW-DF2": -0.11, "RPBE": -0.15}, "layer 3": {"r²SCAN+rVV10": 0.4, "PBEsol": 0.38, "rev-vdW-DF2": 0.35, "RPBE": 0.36}}, "agreement_on_the_sign": {"layer 1": "all 4 methods agree", "layer 2": "all 4 methods agree", "layer 3": "all 4 methods agree"}, "first_layer's_change_of_the_surface_energy_J_per_m2": {"r²SCAN+rVV10": -2.23, "PBEsol": -2.1, "rev-vdW-DF2": -2.08, "RPBE": -2.19}, "first_layer's_binding_against_free_atoms_eV": {"r²SCAN+rVV10": 7.5, "PBEsol": 7.72, "rev-vdW-DF2": 7.21, "RPBE": 6.22}, "first_layer_buried_under_the_substrate's_top_layer_over_lying_on_it_eV": {"r²SCAN+rVV10": 2.09, "PBEsol": 1.92, "rev-vdW-DF2": 1.93, "RPBE": 2.02}, "free_atom's_unpaired_electrons": {"r²SCAN+rVV10": 2.0, "PBEsol": 2.0, "rev-vdW-DF2": 2.0, "RPBE": 2.0}, "bulk_metal_cohesive_energy_eV": {"r²SCAN+rVV10": 6.11, "PBEsol": 6.41, "rev-vdW-DF2": 5.9, "RPBE": 4.83}, "in_r²SCAN+rVV10": {"surface_cell_ang": [[3.162, 0.0], [0.0, 3.162]], "bulk_metal": "fcc, with a = 3.926 Å", "principal_strains_of_the_layers_percent": {"against its own fcc (100)": [13.9, 13.9], "against bcc (100) at the same volume per atom": [1.5, 1.5]}, "clean_slab": {"work_function_eV": 4.2}, "with 1 layer": {"neighbours_beneath_from_the_first_layer_up": ["4 W at 2.65 Å and 1 W at 2.98 Å, and straight above W at a depth of 2.98 Å"], "bader_charges_from_the_first_layer_up_e": [-0.76], "Hirshfeld_moments_from_the_first_layer_up_muB": [0.01], "top_layer's_d_band_centre_within_-10_to_8_eV_of_the_Fermi_level_eV": -3.0, "work_function_eV": 5.52, "atoms_ang": ["W 0.000 0.000 2.000", "W 1.581 1.581 3.581", "W 0.000 0.000 5.149", "W 1.581 1.581 6.738", "W 0.000 0.000 8.302", "W 1.581 1.581 9.900", "W 0.000 0.000 11.462", "W 1.581 1.581 13.056", "W 0.000 0.000 14.627", "W 1.581 1.581 16.174", "Pt 3.162 3.162 17.604"]}, "with 2 layers": {"neighbours_beneath_from_the_first_layer_up": ["4 W at 2.59 Å and 1 W at 2.91 Å, and straight above W at a depth of 2.91 Å", "4 Pt at 2.70 Å and 1 W at 2.83 Å, and straight above W at a depth of 2.83 Å"], "bader_charges_from_the_first_layer_up_e": [-0.63, -0.25], "Hirshfeld_moments_from_the_first_layer_up_muB": [0.0, 0.0], "top_layer's_d_band_centre_within_-10_to_8_eV_of_the_Fermi_level_eV": -2.17, "work_function_eV": 4.84, "atoms_ang": ["W 0.000 0.000 2.000", "W 1.581 1.581 3.581", "W 0.000 0.000 5.147", "W 1.581 1.581 6.738", "W 0.000 0.000 8.302", "W 1.581 1.581 9.901", "W 0.000 0.000 11.459", "W 1.581 1.581 13.061", "W 0.000 0.000 14.625", "W 1.581 1.581 16.217", "Pt 3.162 3.162 17.534", "Pt 4.742 4.742 19.048"]}, "with 3 layers": {"neighbours_beneath_from_the_first_layer_up": ["4 W at 2.61 Å and 1 W at 2.91 Å, and straight above W at a depth of 2.91 Å", "4 Pt at 2.73 Å and 1 W at 2.93 Å, and straight above W at a depth of 2.93 Å", "4 Pt at 2.67 Å and 1 Pt at 3.03 Å, and straight above Pt at a depth of 3.03 Å"], "bader_charges_from_the_first_layer_up_e": [-0.64, -0.1, -0.08], "Hirshfeld_moments_from_the_first_layer_up_muB": [0.0, -0.01, -0.02], "top_layer's_d_band_centre_within_-10_to_8_eV_of_the_Fermi_level_eV": -1.96, "work_function_eV": 5.72, "atoms_ang": ["W 0.000 0.000 2.000", "W 1.581 1.581 3.581", "W 0.000 0.000 5.151", "W 1.581 1.581 6.738", "W 0.000 0.000 8.306", "W 1.581 1.581 9.900", "W 0.000 0.000 11.465", "W 1.581 1.581 13.060", "W 0.000 0.000 14.634", "W 1.581 1.581 16.187", "Pt 3.162 3.162 17.543", "Pt 4.742 4.742 19.116", "Pt 6.323 6.323 20.578"]}, "with the buried layer": {"top_atoms_ang": ["W 1.581 1.581 13.064", "W 0.000 0.000 14.557", "Pt 1.581 1.581 16.177", "W 3.162 3.162 17.427"]}}, "notes_on_the_results": {"doubts": ["The program questioned the state or energy of the free atom in PBEsol (fractionally_occupied_shell) and the free atom in rev-vdW-DF2 (fractionally_occupied_shell).", "The clean slab is magnetic in r²SCAN+rVV10, which may be an artefact, and the energies there include whatever of that magnetism the metal quenches."]}, "run_times": ["r²SCAN+rVV10 relaxation of a bulk metal in the DFT code, 2 runs (1 atoms): 9 to 10 s each on 8 vCPUs (AMD EPYC).", "r²SCAN+rVV10 relaxation of a clean slab (10 atoms): 188 s on 16 vCPUs (AMD EPYC).", "r²SCAN+rVV10 relaxation of whole layers, with the search for lower states, in the DFT code, 4 runs (11 to 13 atoms): 235 to 340 s each on 8 vCPUs (AMD EPYC).", "r²SCAN+rVV10 relaxation of whole layers from a shifted start, with no symmetry, in the DFT code, 8 runs (11 to 13 atoms): 192 to 442 s each on 8 vCPUs (AMD EPYC).", "PBEsol relaxation of a bulk metal in the DFT code, 2 runs (1 atoms): 7 to 8 s each on 8 vCPUs (AMD EPYC).", "PBEsol relaxation of a clean slab (10 atoms): 10 s on 16 vCPUs (AMD EPYC).", "PBEsol relaxation of whole layers, with the search for lower states, in the DFT code, 4 runs (11 to 13 atoms): 72 to 93 s each on 8 vCPUs (AMD EPYC).", "PBEsol relaxation of whole layers from a shifted start, with no symmetry, in the DFT code, 4 runs (11 to 13 atoms): 34 to 69 s each on 8 vCPUs (AMD EPYC).", "rev-vdW-DF2 relaxation of a bulk metal in the DFT code, 2 runs (1 atoms): 9 to 12 s each on 8 vCPUs (AMD EPYC).", "rev-vdW-DF2 relaxation of a clean slab (10 atoms): 11 s on 16 vCPUs (AMD EPYC).", "rev-vdW-DF2 relaxation of whole layers, with the search for lower states, in the DFT code, 4 runs (11 to 13 atoms): 78 to 115 s each on 8 vCPUs (AMD EPYC).", "rev-vdW-DF2 relaxation of whole layers from a shifted start, with no symmetry, in the DFT code, 4 runs (11 to 13 atoms): 40 to 72 s each on 8 vCPUs (AMD EPYC).", "RPBE relaxation of a bulk metal in the DFT code, 2 runs (1 atoms): 7 to 8 s each on 8 vCPUs (AMD EPYC).", "RPBE relaxation of a clean slab (10 atoms): 12 s on 16 vCPUs (AMD EPYC).", "RPBE relaxation of whole layers, with the search for lower states, in the DFT code, 4 runs (11 to 13 atoms): 83 to 123 s each on 8 vCPUs (AMD EPYC).", "RPBE relaxation of whole layers from a shifted start, with no symmetry, in the DFT code, 4 runs (11 to 13 atoms): 45 to 76 s each on 8 vCPUs (AMD EPYC).", "r²SCAN+rVV10 single point of a clean slab, with the search for lower states, in the DFT code (10 atoms): 299 s on 16 vCPUs (AMD EPYC).", "r²SCAN+rVV10 states of a free atom in the DFT code (1 atoms): 323 s on 8 vCPUs (AMD EPYC).", "PBEsol single point of a clean slab, with the search for lower states, in the DFT code (10 atoms): 49 s on 16 vCPUs (AMD EPYC).", "PBEsol states of a free atom in the DFT code (1 atoms): 16 s on 8 vCPUs (AMD EPYC).", "rev-vdW-DF2 single point of a clean slab, with the search for lower states, in the DFT code (10 atoms): 43 s on 16 vCPUs (AMD EPYC).", "rev-vdW-DF2 states of a free atom in the DFT code (1 atoms): 41 s on 8 vCPUs (AMD EPYC).", "RPBE single point of a clean slab, with the search for lower states, in the DFT code (10 atoms): 49 s on 16 vCPUs (AMD EPYC).", "RPBE states of a free atom in the DFT code (1 atoms): 24 s on 8 vCPUs (AMD EPYC)."]}